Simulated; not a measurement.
{"formula": "Sr4Pt9Al13", "space_group": "P-6m2", "property": "Bader charges", "method": {"name": "r²SCAN, with Bader's analysis of the density", "program": "our DFT code", "known_error": "In our tests on over 100 crystals, our DFT code's and VASP's mean charges of an element differed by 0.01 e in the median, and by about 0.3 e at most, in perchlorates, where our DFT code's match a calculation with all the electrons."}, "notes": ["Sites are numbered by element in the order of the structure's list, and are given only where an element's atoms differ by 0.05 e or more.", "A Bader charge is not an oxidation state: in a salt it's usually smaller, and in an alloy it also counts how the atoms share the space.", "Our own script averages the atoms' charges, and gives any maximum of the density on a bond between two like atoms of a non-metal or metalloid to those atoms.", "Electrons between the atoms, as in an electride, count as an atom's unless the density has a maximum there.", "The values leave out spin–orbit coupling."], "structure": {"cell": {"a": 11.551, "c": 4.207}, "sites": [["Sr", "1a", 0, 0, 0], ["Sr", "3k", 0.463, 0.537, 0.5], ["Pt", "3j", 0.2072, 0.7928, 0], ["Pt", "3j", 0.5846, 0.4154, 0], ["Pt", "3k", 0.8726, 0.1274, 0.5], ["Al", "1c", "1/3", "2/3", 0], ["Al", "3k", 0.1351, 0.8649, 0.5], ["Al", "3k", 0.748, 0.252, 0.5], ["Al", "6l", 0.326, 0.0452, 0]], "relaxed_in": "r²SCAN", "starting_structure": "a guess, made by putting other elements into another crystal's structure, and relaxing or resizing it with learned potentials"}, "values": {"mean_charges_e": {"Sr": 1.39, "Pt": -3.18, "Al": 1.78}, "charges_of_unlike_sites_e": {"Pt1": -3.21, "Pt2": -2.67, "Pt3": -3.66, "Al1": 1.34, "Al2": 1.77, "Al3": 1.82, "Al4": 1.83}, "mean_basin_volumes_Å3": {"Sr": 17.6, "Pt": 34.5, "Al": 8.1}}, "ground_state": {"method": "r²SCAN", "program": "our DFT code", "energy_above_hull_meV_per_atom": 0, "magnetic_order": "none"}, "run_times": {"this_property": ["Our DFT code, r²SCAN single point with Bader charges (26 atoms, 300 k-points): 37 s on 16 vCPUs (AMD EPYC)."]}}